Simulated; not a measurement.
{"series": "Ordered monolayers: R = dodecyl; bare rutile TiO₂(110); 3.49 molecules per nm²", "what_changes": "the head", "about": "These values are gathered from the members' own records, and the series may have further members that aren't given here. A pair of members is compared in the methods that have both. The methods disagree on it if two put it in opposite orders, each by more than any stated margin, and it's otherwise too close to tell if one is within that margin. Signs are counted likewise. A percentage is null where the mean size is within the margin. Agreement between methods doesn't show that they're right.", "quantities": [{"quantity": "the energy of the equation, per molecule, in eV", "methods_and_checks": ["Plane-wave PAW DFT in VASP 6.6.1, at 0 K with no vibrations. rev-vdW-DF2 relaxed the structures, and r²SCAN+rVV10, optB88-vdW and BEEF-vdW are single points on those. These calculations missed our marks against measured monolayers, as their changes of work function are off by 69 to 87%, mostly too negative, and their energies are unchecked. A second, harder search of 55 random layers found a packing over 0.1 eV lower for 3 of them, by up to 0.3 eV (16%). It moved their changes of work function, which depend strongly on the packing, by about 0.14 eV (12%) on average, and by up to 1.6 eV."], "members": [{"member": "R–COOH → RCOO* + H*", "rev-vdW-DF2": -2.52, "r²SCAN+rVV10": -2.69, "optB88-vdW": -3.03, "BEEF-vdW": -2.02}, {"member": "R–NH₂ → RNH₂*", "rev-vdW-DF2": -2.09, "r²SCAN+rVV10": -2.27, "optB88-vdW": -2.6, "BEEF-vdW": -1.34}, {"member": "R–OH → RO* + H*", "note": "Protons moved as it relaxed. In each cell the molecules have given 1 to the face, where by the equation they give 2. The values are of the relaxed structure.", "rev-vdW-DF2": -2.13, "r²SCAN+rVV10": -2.27, "optB88-vdW": -2.61, "BEEF-vdW": -1.55}, {"member": "R–PO(OH)₂ → RPO₃H* + H*", "note": "Protons moved as it relaxed. In each cell the molecules have given 1 to the face, where by the equation they give 2. The values are of the relaxed structure.", "rev-vdW-DF2": -3.28, "r²SCAN+rVV10": -3.55, "optB88-vdW": -3.85, "BEEF-vdW": -2.5}, {"member": "R–SH → RS* + H*", "note": "Protons moved as it relaxed. In each cell the molecules have given 1 to the face, where by the equation they give 2. The values are of the relaxed structure.", "rev-vdW-DF2": -1.78, "r²SCAN+rVV10": -1.93, "optB88-vdW": -2.28, "BEEF-vdW": -1.15}, {"member": "R–SO₃H → RSO₃* + H*", "rev-vdW-DF2": -2.84, "r²SCAN+rVV10": -3.11, "optB88-vdW": -3.41, "BEEF-vdW": -2.16}], "agreement": {"margin": 0.1, "all methods": {"on_each_member's_sign": {"agree": 6, "disagree": 0}, "on_each_pair's_order": {"agree": 14, "disagree": 0, "too_close_to_tell": 1}}, "r²SCAN+rVV10 against rev-vdW-DF2": {"on_each_member's_sign": {"agree": 6, "disagree": 0}, "on_each_pair's_order": {"agree": 14, "disagree": 0, "too_close_to_tell": 1}, "mean_difference": -0.197, "mean_absolute_difference_as_percent_of_the_mean_size": 8.1, "mean_absolute_difference_in_changes_between_members_as_percent_of_their_mean_size": 10.1}, "optB88-vdW against rev-vdW-DF2": {"on_each_member's_sign": {"agree": 6, "disagree": 0}, "on_each_pair's_order": {"agree": 14, "disagree": 0, "too_close_to_tell": 1}, "mean_difference": -0.523, "mean_absolute_difference_as_percent_of_the_mean_size": 21.4, "mean_absolute_difference_in_changes_between_members_as_percent_of_their_mean_size": 6.5}, "BEEF-vdW against rev-vdW-DF2": {"on_each_member's_sign": {"agree": 6, "disagree": 0}, "on_each_pair's_order": {"agree": 14, "disagree": 0, "too_close_to_tell": 1}, "mean_difference": 0.653, "mean_absolute_difference_as_percent_of_the_mean_size": 26.8, "mean_absolute_difference_in_changes_between_members_as_percent_of_their_mean_size": 19.3}}}, {"quantity": "the change of work function, in eV", "methods_and_checks": ["Plane-wave PAW DFT in VASP 6.6.1, at 0 K with no vibrations. rev-vdW-DF2 relaxed the structures, and r²SCAN+rVV10, optB88-vdW and BEEF-vdW are single points on those. These calculations missed our marks against measured monolayers, as their changes of work function are off by 69 to 87%, mostly too negative, and their energies are unchecked. A second, harder search of 55 random layers found a packing over 0.1 eV lower for 3 of them, by up to 0.3 eV (16%). It moved their changes of work function, which depend strongly on the packing, by about 0.14 eV (12%) on average, and by up to 1.6 eV."], "members": [{"member": "R–COOH → RCOO* + H*", "rev-vdW-DF2": -1.29, "r²SCAN+rVV10": -1.31, "optB88-vdW": -1.28, "BEEF-vdW": -1.19}, {"member": "R–NH₂ → RNH₂*", "rev-vdW-DF2": -2.14, "r²SCAN+rVV10": -2.17, "optB88-vdW": -2.14, "BEEF-vdW": -2.12}, {"member": "R–OH → RO* + H*", "note": "Protons moved as it relaxed. In each cell the molecules have given 1 to the face, where by the equation they give 2. The values are of the relaxed structure.", "rev-vdW-DF2": -1.68, "r²SCAN+rVV10": -1.68, "optB88-vdW": -1.68, "BEEF-vdW": -1.62}, {"member": "R–PO(OH)₂ → RPO₃H* + H*", "note": "Protons moved as it relaxed. In each cell the molecules have given 1 to the face, where by the equation they give 2. The values are of the relaxed structure.", "rev-vdW-DF2": -1.46, "r²SCAN+rVV10": -1.48, "optB88-vdW": -1.46, "BEEF-vdW": -1.41}, {"member": "R–SH → RS* + H*", "note": "Protons moved as it relaxed. In each cell the molecules have given 1 to the face, where by the equation they give 2. The values are of the relaxed structure.", "rev-vdW-DF2": -1.2, "r²SCAN+rVV10": -1.18, "optB88-vdW": -1.2, "BEEF-vdW": -1.14}, {"member": "R–SO₃H → RSO₃* + H*", "rev-vdW-DF2": -0.9, "r²SCAN+rVV10": -0.88, "optB88-vdW": -0.9, "BEEF-vdW": -0.79}], "agreement": {"margin": 0.3, "all methods": {"on_each_member's_sign": {"agree": 6, "disagree": 0}, "on_each_pair's_order": {"agree": 10, "disagree": 0, "too_close_to_tell": 5}}, "r²SCAN+rVV10 against rev-vdW-DF2": {"on_each_member's_sign": {"agree": 6, "disagree": 0}, "on_each_pair's_order": {"agree": 10, "disagree": 0, "too_close_to_tell": 5}, "mean_difference": -0.005, "mean_absolute_difference_as_percent_of_the_mean_size": 1.3, "mean_absolute_difference_in_changes_between_members_as_percent_of_their_mean_size": 5.0}, "optB88-vdW against rev-vdW-DF2": {"on_each_member's_sign": {"agree": 6, "disagree": 0}, "on_each_pair's_order": {"agree": 10, "disagree": 0, "too_close_to_tell": 5}, "mean_difference": 0.00167, "mean_absolute_difference_as_percent_of_the_mean_size": 0.1, "mean_absolute_difference_in_changes_between_members_as_percent_of_their_mean_size": 0.6}, "BEEF-vdW against rev-vdW-DF2": {"on_each_member's_sign": {"agree": 6, "disagree": 0}, "on_each_pair's_order": {"agree": 10, "disagree": 0, "too_close_to_tell": 5}, "mean_difference": 0.0667, "mean_absolute_difference_as_percent_of_the_mean_size": 4.6, "mean_absolute_difference_in_changes_between_members_as_percent_of_their_mean_size": 7.7}}}]}